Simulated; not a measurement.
{"formula": "Sc3Ru3Sn2Si", "space_group": "P-62m", "property": "Bader charges", "method": {"name": "r²SCAN, with Bader's analysis of the density", "program": "our DFT code", "known_error": "In our tests on over 100 crystals, our DFT code's and VASP's mean charges of an element differed by 0.01 e in the median, and by about 0.3 e at most, in perchlorates, where our DFT code's match a calculation with all the electrons."}, "notes": ["A Bader charge is not an oxidation state: in a salt it's usually smaller, and in an alloy it also counts how the atoms share the space.", "Our own script averages the atoms' charges, and gives any maximum of the density on a bond between two like atoms of a non-metal or metalloid to those atoms.", "Electrons between the atoms, as in an electride, count as an atom's unless the density has a maximum there.", "The values leave out spin–orbit coupling."], "values": {"mean_charges_e": {"Sc": 1.54, "Ru": -0.98, "Sn": -0.99, "Si": 0.28}, "mean_basin_volumes_Å3": {"Sc": 10.7, "Ru": 21.1, "Sn": 25.3, "Si": 11.7}}, "structure": {"cell": {"a": 7.264, "c": 3.446}, "sites": [["Sc", "3f", 0.3739, 0, 0], ["Ru", "3g", 0.7649, 0, 0.5], ["Sn", "2d", "1/3", "2/3", 0.5], ["Si", "1a", 0, 0, 0]], "relaxed_in": "r²SCAN", "starting_structure": "a guess, made by putting other elements into another crystal's structure, and relaxing or resizing it with learned potentials"}, "ground_state": {"method": "r²SCAN", "program": "our DFT code", "energy_above_hull_meV_per_atom": 0, "magnetic_order": "none"}, "run_times": {"this_property": ["Our DFT code, r²SCAN single point with Bader charges (9 atoms, 686 k-points): 37 s on 4 vCPUs (AMD EPYC)."]}}